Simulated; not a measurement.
{"film": "amorphous In–Ga–Zn oxide (In:Ga:Zn = 1:4:1)", "defect": "one H in an oxygen vacancy", "series": "Single H atoms in oxygen vacancies in amorphous In–Ga–Zn oxide (In:Ga:Zn = 1:4:1), from site to site", "method": "Plane-wave PAW DFT in our DFT code, at the one k-point (¼, ¼, ¼) and at the film's own fixed lattice. r²SCAN found the structures, with the middle of a smooth cutoff at 330 eV in the searches and then at 540 eV. HSE06, DD-PBE0 and HISS are single points at those structures, at 510 eV. DD-PBE0 has 1/ε∞ = 0.294 of exact exchange, by the film's calculated ε∞, and HISS is a double range-separated hybrid. An even number of electrons was relaxed without spin, and then tested for a lower magnetic state in r²SCAN, but in the hybrids only at saddles with a narrow gap. \"HSE06, relaxed\" is no single point, but has each structure converged again in HSE06. At each charge DFT relaxed starting structures about the site, and for a full shell that stayed there a learned potential proposed more. The lowest form at the site was taken, which needn't be the lowest in the cell. Where hops were searched, it then settled, step by step, into any lower minimum that it reaches with its electrons kept, either over less than 0.2 eV or, if that minimum is no hop away, by a way no higher than its lowest hop. Values are for the settled form unless they say otherwise. Only forms with the H on metal were searched, and a hydroxyl beside trapped electrons may lie lower. Further electrons count as the defect's if a metal within 4.2 Å of the H has a good share of them, so their trap may be a new bond beside it. Some starts at −1 moved metals or an O by 1 to 3 Å to make room for one, and how fast such a form arises is unknown. The learned potential followed up only the first round of those starts, and only where that gave a new or lower form. A hop moves an O or H by over 1.5 Å to another site, or changes what an H is bonded to. It keeps any trapped electrons at every minimum and saddle on its way, and in r²SCAN has a barrier back of at least 0.15 eV. Its barrier is r²SCAN's highest saddle over the start, with no zero-point energy or correction for images. Where it has several, those within 0.1 eV of that one were tested too, and some lower ones, as where its prefactor is large. Its rate adds the waiting time over any of them that lengthens the wait by a quarter or more in some method. An untested one may still be the slowest. A rate is along that one way, and counts no time in any minimum but the start. A hop's end may fall further. A single hop may be undone, so these aren't the activation energies of diffusion. Climbing-image nudged elastic bands (NEBs) ran towards the likeliest neighbouring minima. A saddle was sought at each hump, and any that converged was relaxed down both sides, until saddles, or NEBs with no hump, joined the two ends, or a few rounds had run. The lowest hops found are given, with each sort of end in turn. Rates are from harmonic transition-state theory with quantum modes and no thermal expansion, times Skodje and Truhlar's tunnelling factor for a parabolic barrier. A prefactor is one saddle's rate divided by exp(−barrier/kT), so it includes the zero-point energy, which the barrier leaves out. Every method's rate has r²SCAN's prefactor, in which any other mode within 15 cm⁻¹ of zero counts as 15. The modes are the whole cell's, at the lower cutoff. Structures and charges are r²SCAN's. In, Ga and Zn count as bonded to O within 2.65, 2.35 and 2.5 Å, and to H within 2.45, 2.2 and 2.25. A bond to O is broken or made if it passes that by 0.15 Å on both sides. Coordinates are in Å from the O, the vacant site, the H or the middle of two H.", "film's_making": "The film is modelled by 8 cubic, periodic and stoichiometric cells of 174 atoms, with no surface and no hydrogen of their own. A learned potential cooled each from a melt, at 10 K/ps from 1,900 to 700 K, at no pressure. r²SCAN relaxed the cells to zero pressure, though a cube keeps a shear stress of about 1 GPa, and aged them: it put a vacancy (neutral, and +2) or a proton at each O, or a hydride beside each metal atom, relaxed, undid that and relaxed again, and kept any form that was over 0.04 eV lower with no O–O or metal–metal bond. A wider search can still find lower ones. A sputtered or ALD film isn't made so, and its structure may differ.", "known_errors": "At 34 sites r²SCAN's search was repeated with twice the effort and another seed. Of their 50 lowest barriers, 37 stayed within 0.05 eV. The rest moved by a median of 24%, and three several-fold, mostly as the defect began in another form. At the full cutoff and with opposite finite differences, 12 hops' r²SCAN prefactors moved by 0.08 of a decade (root mean square; 20%), but the harmonic approximation itself wasn't tested. Converged again in cells eight times as large, in r²SCAN at the lower cutoff, 61 barriers moved by 0.10 eV (root mean square; 12% of their mean), and most where the defect rearranges the film widely. Nine more had saddles whose filled level lay over r²SCAN's conduction edge or within 0.3 eV of it, and at least four of those ionised. Even with their electrons kept at the defect, the nine fell by 25% on average (17% in HSE06 at those structures), and two by over 75%. At the same structures, 31 r²SCAN barriers differed in VASP by 0.05 eV (root mean square; 6%). Against the RPA at the same structures, 36 barriers of defects with H were on average 12% lower in r²SCAN, and 7 to 8% in HSE06 and DD-PBE0, while HISS's scattered by 12%. For 24 of bare vacancies, the root mean square difference was 5% in HSE06 and DD-PBE0, 10% in r²SCAN and 14% in HISS.", "lab_check": "We found no measured barrier or rate that is known to be this defect's, so these values are unchecked. Models of films' anneals and transistors' drift that were built on like calculations have missed their tests against measurements.", "cell": {"atoms": "In12 Ga48 Zn12 O102", "side_Å": 12.82, "film's_density_g/cm³": 5.53}, "site": "cell 2, site 164 (Ga3), an O that was chosen at random, apart from its cell's others", "charges": [{"charge": "+1", "start": {"vacant_O_site_in_the_perfect_film": {"its_metals_(and_how_many_O_each_has)": "Ga at 1.83 Å (4 O), Ga at 1.92 Å (4 O), Ga at 2.15 Å (5 O)", "Bader_charge_e": -1.33, "electron's_potential_energy_over_the_mean_at_O_eV": -0.16}, "hydrogen_is": "H on metal", "hydrogen": [{"nearest_O_Å": 2.831, "its_metals": "Ga at 1.56 Å (3 O)", "Bader_charge_e": -0.4}]}, "search": "36 relaxations at neighbouring places, 24 NEBs and 33 saddles", "hops": [{"hop": "H moves among the metals", "saddles_on_the_way": 1, "H_moves_Å": [1.97], "film's_change": {"furthest_move": "O by 2.90 Å", "move_over_0.5_Å": "3 O", "bonds_broken": "6 Ga–O", "bonds_made": "2 Ga–O"}, "saddle": {"its_unstable_mode_moves_most": "O", "hydrogen": [{"nearest_O_Å": 2.624, "its_metals": "Ga at 1.56 Å (3 O)", "Bader_charge_e": -0.39}], "moving_O's_metals": "Ga at 1.94 Å (6 O), In at 2.13 Å (5 O), Ga at 2.14 Å (5 O)", "atoms_within_3.5_Å_of_the_moving_O_xyz": "O 0.00 0.00 0.00; Ga 1.02 -0.43 -1.59; In -1.54 -1.02 1.05; Ga 1.07 1.68 0.79; O 1.30 1.69 -1.05; Ga 1.68 -1.31 1.30; Ga -0.62 1.91 -1.68; O 1.90 0.41 1.89; O 0.08 -2.14 1.82; O 2.03 -1.95 -0.35; O -2.07 -1.93 -0.76; O -0.07 0.66 -2.92; O -1.93 0.39 2.45; O 0.31 -2.00 -2.40; O -2.38 1.26 -1.69; O 0.10 2.67 2.00; Zn -2.49 -0.61 -2.26", "imaginary_wavenumber_cm⁻¹": 130}, "end": {"hydrogen_is": "H on metal", "hydrogen": [{"nearest_O_Å": 2.231, "its_metals": "Ga at 1.55 Å (3 O), Zn at 1.67 Å (4 O)", "Bader_charge_e": -0.41}]}, "end_over_the_start_eV": {"r²SCAN": -0.23, "HSE06": -0.41, "DD-PBE0": -0.49, "HISS": -0.73, "HSE06, relaxed": -0.42}, "barrier_eV": {"r²SCAN": 1.18, "HSE06": 1.1, "DD-PBE0": 1.07, "HISS": 1.03, "HSE06, relaxed": 1.08}, "barrier's_range_across_methods": {"eV": 0.15, "percent_of_their_mean": 14}, "zero-point_change_eV": 0.03, "rates": {"100 °C": {"prefactor_THz": 3.4, "log10_of_the_rate_per_second": {"r²SCAN": -3.4, "HSE06": -2.3, "DD-PBE0": -1.9, "HISS": -1.3, "HSE06, relaxed": -2.1}, "range_in_decades": 2.1, "H's_rate_over_D's": 1.0}, "250 °C": {"prefactor_THz": 4.1, "log10_of_the_rate_per_second": {"r²SCAN": 1.3, "HSE06": 2.0, "DD-PBE0": 2.3, "HISS": 2.7, "HSE06, relaxed": 2.2}, "range_in_decades": 1.5, "H's_rate_over_D's": 1.0}, "400 °C": {"prefactor_THz": 4.5, "log10_of_the_rate_per_second": {"r²SCAN": 3.8, "HSE06": 4.4, "DD-PBE0": 4.6, "HISS": 5.0, "HSE06, relaxed": 4.6}, "range_in_decades": 1.2, "H's_rate_over_D's": 1.0}}}, {"hop": "from H on metal to a hydroxyl", "saddles_on_the_way": 1, "H_moves_Å": [1.43], "film's_change": {"furthest_move": "O by 0.83 Å", "move_over_0.5_Å": "1 O and 1 In", "bonds_broken": "1 In–O", "bonds_made": "1 In–O"}, "saddle": {"its_unstable_mode_moves_most": "H", "hydrogen": [{"nearest_O_Å": 1.351, "next_O_Å": 2.97, "between_those_O_Å": 3.85, "nearest_O's_metals": "Ga at 1.81 Å (4 O), Ga at 1.85 Å (4 O)", "its_metals": "Ga at 1.75 Å (3 O)", "Bader_charge_e": 0.11}], "atoms_within_3.5_Å_of_the_moving_H_xyz": "H 0.00 0.00 0.00; O -0.30 0.76 1.08; Ga 0.12 -1.36 -1.09; Ga 1.41 1.19 1.52; Ga -2.07 0.44 1.52; Ga 2.09 -1.67 1.25; O 0.85 -2.83 0.31; O -1.56 -1.96 -1.62; O -2.42 -1.38 1.10; O -2.82 1.06 -0.10; Ga -1.88 1.99 -1.36; O 2.93 0.15 0.89; O 1.25 -0.84 2.75; O 1.79 2.60 0.41; O -1.01 1.32 -2.80; Zn 0.93 1.12 -3.04; O -0.98 3.26 -0.41", "imaginary_wavenumber_cm⁻¹": 1047}, "end": {"hydrogen_is": "a hydroxyl", "hydrogen": [{"nearest_O_Å": 0.989, "next_O_Å": 2.62, "between_those_O_Å": 2.8, "nearest_O's_metals": "Ga at 1.91 Å (5 O), Ga at 1.94 Å (5 O)", "Bader_charge_e": 0.53}], "trapped_electrons": {"of_the_highest_filled_level": "Ga with 2 O has 33% (and gains 1.02 e)"}}, "end_over_the_start_eV": {"r²SCAN": 0.83, "HSE06": 0.82, "DD-PBE0": 0.89, "HISS": 1.13, "HSE06, relaxed": 0.81}, "barrier_eV": {"r²SCAN": 1.26, "HSE06": 1.33, "DD-PBE0": 1.4, "HISS": 1.58, "HSE06, relaxed": 1.32}, "barrier's_range_across_methods": {"eV": 0.33, "percent_of_their_mean": 24}, "zero-point_change_eV": -0.09, "rates": {"100 °C": {"prefactor_THz": 570.0, "log10_of_the_rate_per_second": {"r²SCAN": -2.2, "HSE06": -3.2, "DD-PBE0": -4.1, "HISS": -6.6, "HSE06, relaxed": -3.0}, "range_in_decades": 4.4, "H's_rate_over_D's": 2.9}, "250 °C": {"prefactor_THz": 230.0, "log10_of_the_rate_per_second": {"r²SCAN": 2.2, "HSE06": 1.6, "DD-PBE0": 0.9, "HISS": -0.9, "HSE06, relaxed": 1.7}, "range_in_decades": 3.1, "H's_rate_over_D's": 2.0}, "400 °C": {"prefactor_THz": 160.0, "log10_of_the_rate_per_second": {"r²SCAN": 4.8, "HSE06": 4.3, "DD-PBE0": 3.7, "HISS": 2.3, "HSE06, relaxed": 4.3}, "range_in_decades": 2.4, "H's_rate_over_D's": 1.7}}}, {"hop": "from H on metal to a hydroxyl", "saddles_on_the_way": 1, "H_moves_Å": [2.71], "film's_change": {"furthest_move": "Ga by 0.30 Å"}, "saddle": {"its_unstable_mode_moves_most": "H", "hydrogen": [{"nearest_O_Å": 1.322, "next_O_Å": 2.58, "between_those_O_Å": 3.46, "nearest_O's_metals": "Ga at 1.85 Å (4 O), Zn at 2.08 Å (4 O), In at 2.37 Å (5 O)", "its_metals": "Ga at 1.80 Å (3 O), Zn at 2.08 Å (4 O)", "Bader_charge_e": 0.1}], "atoms_within_3.5_Å_of_the_moving_H_xyz": "H 0.00 0.00 0.00; O -0.52 0.97 -0.73; Ga 0.51 -1.60 0.65; Zn 1.52 0.87 -1.12; Ga -1.49 1.76 0.62; O -1.19 -2.28 0.26; O -2.35 0.79 1.89; O 1.57 -2.73 -0.47; O 3.11 -0.28 -0.65; O -0.52 2.95 1.58; O 1.49 0.68 -3.06", "imaginary_wavenumber_cm⁻¹": 1213}, "end": {"hydrogen_is": "a hydroxyl", "hydrogen": [{"nearest_O_Å": 0.981, "next_O_Å": 2.18, "between_those_O_Å": 3.11, "nearest_O's_metals": "Ga at 1.91 Å (4 O), Zn at 2.24 Å (4 O), In at 2.37 Å (5 O)", "Bader_charge_e": 0.61}], "trapped_electrons": {"of_the_highest_filled_level": "Ga with 3 O has 39% (and gains 1.02 e), Zn with 4 O has 5% (and gains 0.07 e)", "closest_of_those_metals": "Ga–Zn at 3.03 Å, against 3.54 in the perfect film"}}, "end_over_the_start_eV": {"r²SCAN": 0.52, "HSE06": 0.49, "DD-PBE0": 0.55, "HISS": 0.75, "HSE06, relaxed": 0.48}, "barrier_eV": {"r²SCAN": 1.3, "HSE06": 1.36, "DD-PBE0": 1.43, "HISS": 1.57, "HSE06, relaxed": 1.36}, "barrier's_range_across_methods": {"eV": 0.27, "percent_of_their_mean": 19}, "zero-point_change_eV": -0.08, "rates": {"100 °C": {"prefactor_THz": 440.0, "log10_of_the_rate_per_second": {"r²SCAN": -3.0, "HSE06": -3.8, "DD-PBE0": -4.6, "HISS": -6.6, "HSE06, relaxed": -3.8}, "range_in_decades": 3.6, "H's_rate_over_D's": 3.7}, "250 °C": {"prefactor_THz": 150.0, "log10_of_the_rate_per_second": {"r²SCAN": 1.6, "HSE06": 1.0, "DD-PBE0": 0.4, "HISS": -1.0, "HSE06, relaxed": 1.0}, "range_in_decades": 2.6, "H's_rate_over_D's": 2.2}, "400 °C": {"prefactor_THz": 96.0, "log10_of_the_rate_per_second": {"r²SCAN": 4.2, "HSE06": 3.8, "DD-PBE0": 3.3, "HISS": 2.2, "HSE06, relaxed": 3.8}, "range_in_decades": 2.0, "H's_rate_over_D's": 1.9}}}]}], "note_on_the_runs": "A run of rough relaxations has up to four, with the time of all and the steps of the longest.", "run_times": ["rough r²SCAN relaxations of a search, in our DFT code, 9 runs (174 atoms): 204 to 495 s each on 8 vCPUs (AMD EPYC).", "rough r²SCAN bands, with their saddles and descents, in our DFT code, 24 runs (174 atoms): 112 to 3,453 s each on 8 vCPUs (AMD EPYC, Intel Xeon).", "r²SCAN saddle search and single point, in our DFT code, 3 runs (174 atoms): 185 to 203 s each on 8 vCPUs (AMD EPYC).", "single points in HSE06, DD-PBE0, HISS, with the search for lower states, in our DFT code, 6 runs (174 atoms): 41 to 52 s each on one H100.", "HSE06 saddle search and single point, in our DFT code, 3 runs (174 atoms): 30 to 38 s each on one H100.", "r²SCAN relaxation and single point, in our DFT code, 3 runs (174 atoms): 171 to 1,016 s each on 8 vCPUs (AMD EPYC, Intel Xeon).", "HSE06 relaxation and single point, in our DFT code, 3 runs (174 atoms): 23 to 42 s each on one H100.", "the whole cell's rough r²SCAN force constants, by finite differences, in our DFT code, 4 runs (174 atoms): 200 to 219 s each on one H100."]}